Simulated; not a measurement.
{"formula": "Cs2LiAcCl6", "space_group": "Fm-3m", "property": "Bader charges", "method": {"name": "r²SCAN+rVV10, with Bader's analysis of the density", "program": "our DFT code", "known_error": "In our tests on over 100 crystals, our DFT code's and VASP's mean charges of an element differed by 0.01 e in the median, and by about 0.3 e at most, in perchlorates, where our DFT code's match a calculation with all the electrons."}, "notes": ["A Bader charge is not an oxidation state: in a salt it's usually smaller, and in an alloy it also counts how the atoms share the space.", "Our own script averages the atoms' charges, and gives any maximum of the density on a bond between two like atoms of a non-metal or metalloid to those atoms.", "The values leave out spin–orbit coupling.", "The remaining notes are on the crystal's structure and ground state.", "The gap of a halide in r²SCAN+rVV10 is typically 25 to 35% too narrow, by our tests."], "structure": {"cell": {"a": 10.767}, "sites": [["Cs", "8c", 0.25, 0.25, 0.25], ["Li", "4a", 0, 0, 0], ["Ac", "4b", 0.5, 0.5, 0.5], ["Cl", "24e", 0.2362, 0, 0]], "relaxed_in": "r²SCAN+rVV10", "starting_structure": "a guess, made by putting other elements into another crystal's structure, and relaxing or resizing it with learned potentials"}, "values": {"mean_charges_e": {"Cs": 0.88, "Li": 0.92, "Ac": 2.22, "Cl": -0.82}, "mean_basin_volumes_Å3": {"Cs": 39.5, "Li": 3.6, "Ac": 23.5, "Cl": 34.3}}, "ground_state": {"method": "r²SCAN+rVV10", "program": "our DFT code", "energy_above_hull_meV_per_atom": 44, "magnetic_order": "none"}, "run_times": {"this_property": ["Our DFT code, r²SCAN+rVV10 single point with Bader charges (10 atoms, 5×5×5 k-mesh): 33 s on 4 vCPUs (Intel Xeon)."]}}